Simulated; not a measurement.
{"title": "Ordered monolayers of R–SO₃H (R = octyl) on bare RuAl(110)", "method": "Plane-wave PAW DFT in VASP 6.6.1, at 0 K with no vibrations. rev-vdW-DF2 relaxed the structures, and r²SCAN+rVV10, optB88-vdW and BEEF-vdW are single points on those. The three vdW-DFs use VASP's recommended PAW datasets at 500 eV, and r²SCAN+rVV10 harder ones at 600 eV. The single points have real-space projectors, a dipole correction and on a metal a finer mesh of k-points than the relaxations. Smearing is Gaussian, of 0.15 eV on a metal and otherwise 0.03, and energies are extrapolated to none. At each density, rigid molecules with extended chains were packed from random starts, the learned potential PET-MAD-S with D3 relaxed and varied the best of those, and DFT relaxed the lowest few. The free molecule is the lowest of up to four conformers, with its chain extended. Where a layer seemed to lie too high it had a further start, which was built from a like layer with another tail or on a like face, or came from a longer search on the potential.", "known_errors": "This kind of calculation missed our marks against measured monolayers, each of which was compared at its measured density, or else at the one with the lowest energy per molecule. For 33 layers the change of work function was off by 0.5 to 0.6 eV (69 to 87%, by the functional), mostly too negative, which is about as poor as guessing one value. Only 8 of those were measured from a clean face, and there rev-vdW-DF2 was off by 0.4 eV (56%). The tilts of 22 were off by 23° (109%), mostly too large. The thicknesses of 13 were off by 18%, and the densities of 18 by 19%, both mostly too small. The energies are unchecked. A second, harder search of 55 random layers found a packing over 0.1 eV lower for 3 of them, by up to 0.3 eV (16%). It moved their changes of work function, which depend strongly on the packing, by about 0.14 eV (12%) on average, and by up to 1.6 eV. Finer k-points moved 16 layers' energies by at most 0.02 eV (0.3% on average). The layer is a perfect crystal with at most three molecules in its cell, on a flat face. So small a cell can space the heads unevenly, which overstates a layer's crowding. A real layer has disordered chains, domains and pinholes, and may rebuild the face, as thiolates do on Cu, Ag and Au by binding adatoms. The search started from the stated form of the head, with acidic protons free to move, so another form may be lower. No barrier to forming the layer, or to its falling apart, was calculated. The energies leave out the entropy that a gas loses on binding, and any solvent, so they don't by themselves say which density forms. ", "face": {"name": "bare RuAl(110)", "made": "The slab was cut from the bulk crystal, with 4 atomic layers. The lowest 2 are held at the bulk's places. It keeps the lattice constants of r²SCAN+rVV10, and was relaxed again in each layer's own cell.", "caveat": "In r²SCAN+rVV10 this slab is slightly lower with weak magnetic moments, which may be an artefact of the functional."}, "molecule": {"formula": "C₈H₁₈O₃S", "smiles": "OS(=O)(=O)CCCCCCCC", "R": "octyl"}, "equation": "R–SO₃H → RSO₃* + ½ H₂", "notation": "* marks what is on the face, and a negative energy is downhill from the clean face and the gas. A tilt is from the face's normal, and the thickness runs from the clean face's highest atom to each molecule's highest, both other than H, and is averaged over the cell's molecules. The change of work function is that of the vacuum level over the face, against that under the slab.", "layers": [{"molecules_per_nm²": 3.99, "area_per_molecule_Å²": 25.1, "molecules_in_the_cell": 1, "k_points": "9×9", "energy_of_the_equation_per_molecule_eV": {"rev-vdW-DF2": -2.22, "r²SCAN+rVV10": -2.31, "optB88-vdW": -2.59, "BEEF-vdW": -1.88}, "energy_per_area_in_rev-vdW-DF2_eV_per_nm²": -8.8, "change_of_work_function_eV": {"rev-vdW-DF2": -0.67, "r²SCAN+rVV10": -0.59, "optB88-vdW": -0.6, "BEEF-vdW": -0.49}, "work_function_of_the_clean_slab_eV": {"rev-vdW-DF2": 4.96, "r²SCAN+rVV10": 4.81, "optB88-vdW": 4.92, "BEEF-vdW": 4.91}, "tilt_of_each_tail_degrees": [41], "thickness_Å": 11.0, "gauche_bonds_within_the_cell's_tails": 0, "each_molecule's_bonds_to_the_face_Å": ["O–Ru 2.14, O–Ru 2.14"], "packings_relaxed_with_the_potential": 80, "DFT's_other_packings_above_it_eV_per_molecule": [0.02]}, {"molecules_per_nm²": 3.19, "area_per_molecule_Å²": 31.3, "molecules_in_the_cell": 2, "k_points": "5×6", "energy_of_the_equation_per_molecule_eV": {"rev-vdW-DF2": -2.19, "r²SCAN+rVV10": -2.33, "optB88-vdW": -2.55, "BEEF-vdW": -1.81}, "energy_per_area_in_rev-vdW-DF2_eV_per_nm²": -7.0, "change_of_work_function_eV": {"rev-vdW-DF2": -0.88, "r²SCAN+rVV10": -0.85, "optB88-vdW": -0.84, "BEEF-vdW": -0.74}, "work_function_of_the_clean_slab_eV": {"rev-vdW-DF2": 4.95, "r²SCAN+rVV10": 4.81, "optB88-vdW": 4.92, "BEEF-vdW": 4.91}, "tilt_of_each_tail_degrees": [52, 57], "thickness_Å": 9.2, "gauche_bonds_within_the_cell's_tails": 0, "each_molecule's_bonds_to_the_face_Å": ["O–Ru 2.14, O–Ru 2.16", "O–Al 1.97, O–Ru 2.22, O–Ru 2.30"], "packings_relaxed_with_the_potential": 80, "DFT's_other_packings_above_it_eV_per_molecule": [0.04, 0.06, 0.11]}], "between_the_densities": {"molecules_per_nm²_with_the_lowest_energy_per_molecule": {"rev-vdW-DF2": 3.99, "r²SCAN+rVV10": 3.19, "optB88-vdW": 3.99, "BEEF-vdW": 3.99}, "one_density_is_within_0.05_eV_of_the_lowest_in_every_method": true, "energy_of_each_added_molecule_eV": {"from 3.19 to 3.99 per nm²": {"rev-vdW-DF2": -2.3, "r²SCAN+rVV10": -2.2, "optB88-vdW": -2.7, "BEEF-vdW": -2.1}}, "note": "An added molecule's energy is a small difference between two layers, which magnifies their errors several times."}, "structure_of_one_layer": {"molecules_per_nm²": 3.99, "cell_Å": [[-2.977, 4.21, 0.0], [-2.977, -4.21, 0.0], [0.0, 0.0, 36.0]], "atoms_Å": ["Ru -2.98 2.10 1.00 held", "Al -4.47 0.00 1.00 held", "Ru 0.00 0.00 3.10 held", "Al -1.49 -2.10 3.10 held", "Ru -2.98 -2.11 5.21", "Al -1.49 -0.00 5.23", "Ru -3.02 0.01 7.37", "Al -1.49 2.06 7.29", "Ru -2.98 -2.10 1.00 held", "Al -1.49 0.00 1.00 held", "Ru -2.98 0.00 3.10 held", "Al -1.49 2.10 3.10 held", "Ru -2.97 2.11 5.21", "Al -4.46 -0.00 5.22", "Ru -2.93 -4.20 7.37", "Al -1.49 -2.04 7.28", "O -4.47 -1.44 10.92", "S -4.47 -0.13 10.30", "O -3.22 0.13 9.50", "O -5.71 0.13 9.49", "C -4.46 1.15 11.54", "C -5.57 0.94 12.57", "C -5.62 2.09 13.57", "C -6.84 2.02 14.48", "C -6.89 3.14 15.52", "C -8.15 3.11 16.39", "C -8.18 4.20 17.46", "C -9.46 4.16 18.30", "H -3.45 1.13 11.98", "H -4.58 2.10 10.99", "H -5.42 -0.02 13.09", "H -6.54 0.88 12.04", "H -5.64 3.05 13.02", "H -4.70 2.10 14.18", "H -6.86 1.04 15.00", "H -7.76 2.05 13.86", "H -6.82 4.12 15.01", "H -6.00 3.07 16.17", "H -9.04 3.21 15.73", "H -8.24 2.12 16.87", "H -7.30 4.09 18.11", "H -8.08 5.19 16.97", "H -9.47 4.96 19.06", "H -10.35 4.29 17.67", "H -9.55 3.20 18.82"]}, "run_times": ["rev-vdW-DF2 relaxation of a molecule in VASP, with the learned potential PET-MAD-S choosing the steps, 2 runs (30 atoms): 287 to 395 s each on 32 vCPUs (AMD EPYC).", "single points of a molecule in VASP, in rev-vdW-DF2, optB88-vdW, BEEF-vdW (30 atoms): 355 s on 32 vCPUs (AMD EPYC).", "single points of a molecule in VASP, in r²SCAN+rVV10 (30 atoms): 346 s on 32 vCPUs (AMD EPYC).", "rev-vdW-DF2 relaxation of a molecule in VASP, with the learned potential PET-MAD-S choosing the steps (2 atoms): 160 s on 8 vCPUs (AMD EPYC).", "single points of a molecule in VASP, in rev-vdW-DF2, optB88-vdW, BEEF-vdW (2 atoms): 206 s on 8 vCPUs (AMD EPYC).", "single points of a molecule in VASP, in r²SCAN+rVV10 (2 atoms): 183 s on 8 vCPUs (AMD EPYC).", "search over packings with the learned potential PET-MAD-S and D3 (45 atoms): 239 s on 16 vCPUs (AMD EPYC).", "rev-vdW-DF2 relaxation in VASP, with the learned potential PET-MAD-S choosing the steps, 10 runs (16 to 45 atoms): 438 to 3,204 s each on 16 vCPUs (AMD EPYC, Intel Xeon).", "single points in VASP, in rev-vdW-DF2, optB88-vdW, BEEF-vdW, 4 runs (16 to 45 atoms): 1,277 to 4,123 s each on 16 vCPUs (AMD EPYC, Intel Xeon).", "single points in VASP, in r²SCAN+rVV10, 4 runs (16 to 98 atoms): 1,378 to 5,368 s each on 32 vCPUs (AMD EPYC, Intel Xeon).", "single points in VASP, in rev-vdW-DF2, with spin (45 atoms): 877 s on 16 vCPUs (AMD EPYC).", "search over packings with the learned potential PET-MAD-S and D3 (98 atoms): 525 s on 32 vCPUs (Intel Xeon).", "rev-vdW-DF2 relaxation in VASP, with the learned potential PET-MAD-S choosing the steps, 4 runs (98 atoms): 1,773 to 3,110 s each on 32 vCPUs (AMD EPYC).", "single points in VASP, in rev-vdW-DF2, optB88-vdW, BEEF-vdW, 2 runs (98 atoms): 3,369 to 5,921 s each on 32 vCPUs (AMD EPYC, Intel Xeon).", "single points in VASP, in rev-vdW-DF2, with spin (98 atoms): 1,067 s on 32 vCPUs (Intel Xeon)."]}